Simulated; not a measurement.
{"property": "nucleation of a metal on a surface: a small cluster, flat against heaped", "metal": "Mn", "atoms": 6, "substrate": "Cu(100)", "series": ["Mn clusters on Cu(100), by the number of atoms", "Clusters of 6 atoms on Cu(100), by the metal", "Clusters of 6 Mn atoms, by the substrate"], "slab": "The slab was cut from the bulk crystal, and its lowest 32 atoms are held. Its cell has 80 atoms.", "method": "Plane-wave PAW DFT, with a dipole correction, a 3×3 k-mesh and 0.15 eV of Gaussian smearing, from which the energies are extrapolated to none. r²SCAN+rVV10 (cutoff 510 eV) chose the structures. RPBE (420 eV) and PBEsol (420 eV) relaxed those again wherever they give a value, with no wider search. Each of these has its own lattice constant. In the DFT code each final energy had a search for lower electronic states with collinear spins, which doesn't try every magnetic order. There is no spin–orbit, zero-point or thermal term, and no vibrations were calculated. The free atom is in each method's lowest state, which needn't be the real atom's.", "search": "The learned potentials PET-MAD-S v1.6.0 and PET-OMat-S v1.0.0 (with D3) relaxed 200 random, grown and altered starts, and any that split or came within 4.3 Å of its periodic image was dropped. r²SCAN+rVV10 at 450 eV on a 2×2 k-mesh shifted off Γ began to relax 19 of their low structures, and went on with 8, of which 2 had the full settings. A potential also chose some of the relaxations' steps, but every structure here ends on DFT's own forces (at most 0.06 eV/Å, or 0.08 in the other relaxed methods).", "definitions": "A cluster is heaped if an atom sits on top of others, or stands over 1.2 Å above one and clearly further from the slab, so an upright one counts. Any other is called flat, and can be tilted, puckered or even three-dimensional. Either may be a saddle. One under which a bond of the slab has parted counts apart, as reacted. Reactions, alloying and defects weren't searched for. But for their difference, the energies are of the lower of flat and heaped, and a positive binding is a gain.", "known_errors": "This method missed our own marks against measurements. In r²SCAN+rVV10, dimers' binding on metals had a median error of 47% (0.09 eV; always guessing the measured median gives 34%), too strong in 6 of 14, with the right sign in 10 of 11 changes over 0.1 eV. Lone atoms' binding, nearly all on metals, had a median error of 26% (0.53 eV; always guessing the measured median gives 15%), too strong in 21 of 26, with the right sign in 48 of 62 changes over 0.1 eV. Whether the flat cluster of six is the lower gave the observed wetting in 50 of 59 pairs, and wrongly said 'wets' in 9 and 'does not wet' in 0, while guessing that metals alone are wetted gets 50. No nitride, silica or passivated face was among these. A search of twice the effort from another seed, on 25 random pairs of this sort, ended over 0.1 eV lower for 8 of 129 structures and as much higher for 1 (by at most 1.2 eV, or 11% of that one's binding against free atoms). It found 6 forms that the first hadn't, and missed 3. With a denser mesh (and a metal one layer thicker) or a wider sheet, the binding per atom of 12 clusters of four against free atoms moved by at most 0.09 eV (2%). Heaped less flat moved by at most 0.11 eV (10% of its mean size), but for one case whose new search missed the lowest heap, by 2.0 eV.", "doubts": ["Some of these results are doubtful; see the notes after them."], "energies_eV": {"heaped less flat, for the whole cluster (positive if flat is lower)": {"r²SCAN+rVV10": 0.91, "RPBE": 0.57, "PBEsol": 0.75}, "binding per atom, against lone adatoms": {"r²SCAN+rVV10": 0.33, "RPBE": 0.41, "PBEsol": 0.51}, "binding of the last atom, against a lone adatom": {"r²SCAN+rVV10": 0.55, "RPBE": 0.61, "PBEsol": 0.8}, "binding per atom, against free atoms": {"r²SCAN+rVV10": 3.15, "RPBE": 2.56, "PBEsol": 3.56}, "binding against two clusters, of 4 and 2 atoms": {"r²SCAN+rVV10": 0.65, "RPBE": 0.67, "PBEsol": 0.91}, "binding against two clusters, of 3 and 3 atoms": {"r²SCAN+rVV10": 0.77, "RPBE": 0.88, "PBEsol": 1.2}}, "agreement_on_the_sign": {"heaped less flat, for the whole cluster (positive if flat is lower)": "all 3 methods agree", "binding per atom, against lone adatoms": "all 3 methods agree"}, "structures_in_r²SCAN+rVV10": {"surface_cell_ang": [[10.07, 0.0], [0.0, 10.07]], "flat": {"shape": "planar", "raised_atoms": 0, "distances_between_neighbours_ang": [2.6, 2.6, 2.63, 2.63, 2.73, 2.73], "each_atom's_nearest_in_the_slab_ang": ["Cu 2.48, Cu 2.54, Cu 2.59, Cu 2.77", "Cu 2.51, Cu 2.62, Cu 2.62, Cu 2.67", "Cu 2.48, Cu 2.54, Cu 2.59, Cu 2.77", "Cu 2.54, Cu 2.55, Cu 2.57, Cu 2.57", "Cu 2.54, Cu 2.54, Cu 2.55, Cu 2.57", "Cu 2.54, Cu 2.54, Cu 2.55, Cu 2.57"], "heights_over_the_clean_slab's_highest_atom_but_H_ang": [1.9, 1.9, 1.9, 1.87, 1.88, 1.88], "largest_move_of_a_slab_atom_but_H_ang": 0.11, "bader_charge_e": 2.2, "atoms'_Hirshfeld_moments_muB": [4.5, -4.1, 4.5, -4.4, 4.6, 4.6], "moment_of_the_cell_muB": 9.7, "work_function_eV": 3.92, "binding_within_the_cluster_lifted_off_and_frozen_eV": 5.75, "binding_of_that_frozen_cluster_to_the_slab_eV": 13.16, "distance_to_its_periodic_image_ang": 4.9, "atoms_from_its_middle_ang": ["Mn 2.25 -0.65 0.01", "Mn -0.33 -0.33 0.02", "Mn -0.64 2.25 0.01", "Mn 2.08 2.08 -0.02", "Mn -2.96 -0.41 -0.01", "Mn -0.40 -2.96 -0.01"], "nearest_slab_atoms_ang": ["Cu -1.74 3.40 -1.90", "Cu 3.40 -1.74 -1.90", "Cu 0.85 0.85 -1.86", "Cu 0.89 -1.74 -1.83", "Cu -1.74 0.89 -1.83", "Cu -1.71 -1.72 -1.80", "Cu 3.34 3.34 -1.84", "Cu -4.23 0.85 -1.84", "Cu 0.85 -4.23 -1.84", "Cu -4.22 -1.69 -1.84", "Cu 3.41 0.80 -1.80", "Cu 0.80 3.41 -1.80", "Cu -1.69 -4.22 -1.84"]}, "heaped": {"shape": "three-dimensional", "raised_atoms": 1, "distances_between_neighbours_ang": [2.6, 2.65, 2.65, 2.66, 2.69, 2.69, 2.7, 2.81, 2.82], "each_atom's_nearest_in_the_slab_ang": ["Cu 2.50, Cu 2.53, Cu 2.59, Cu 2.70", "Cu 2.54, Cu 2.56, Cu 2.57, Cu 2.65", "Cu 3.82", "Cu 2.51, Cu 2.52, Cu 2.55, Cu 2.59", "Cu 2.56, Cu 2.58, Cu 2.58, Cu 2.59", "Cu 2.46, Cu 2.56, Cu 2.59, Cu 2.73"], "heights_over_the_clean_slab's_highest_atom_but_H_ang": [1.88, 1.89, 3.86, 1.85, 1.9, 1.87], "largest_move_of_a_slab_atom_but_H_ang": 0.1, "bader_charge_e": 1.88, "atoms'_Hirshfeld_moments_muB": [4.4, -4.1, 4.8, 4.6, -4.4, 4.4], "moment_of_the_cell_muB": 9.7, "work_function_eV": 3.72, "binding_within_the_cluster_lifted_off_and_frozen_eV": 6.6, "binding_of_that_frozen_cluster_to_the_slab_eV": 11.4, "distance_to_its_periodic_image_ang": 4.8, "atoms_from_its_middle_ang": ["Mn 1.57 0.81 -0.33", "Mn -1.07 0.57 -0.32", "Mn 0.15 -0.62 1.65", "Mn -0.96 3.22 -0.36", "Mn 1.49 -1.89 -0.31", "Mn -1.19 -2.09 -0.33"], "nearest_slab_atoms_ang": ["Cu -2.33 -3.18 -2.23", "Cu 2.77 1.94 -2.21", "Cu 0.25 4.45 -2.19", "Cu 0.25 1.94 -2.17", "Cu -2.35 -0.65 -2.15", "Cu -2.29 4.43 -2.17", "Cu 0.23 -3.19 -2.15", "Cu 0.22 -0.64 -2.17", "Cu 2.75 -3.13 -2.17", "Cu -2.34 1.90 -2.11", "Cu 2.79 -0.60 -2.13"]}}, "lone_adatom": {"binding_against_the_free_atom_eV": {"r²SCAN+rVV10": 2.82, "RPBE": 2.15, "PBEsol": 3.04}, "in_r²SCAN+rVV10": {"each_atom's_nearest_in_the_slab_ang": ["Cu 2.52, Cu 2.52, Cu 2.52, Cu 2.52"], "heights_over_the_clean_slab's_highest_atom_but_H_ang": [1.79], "largest_move_of_a_slab_atom_but_H_ang": 0.03, "bader_charge_e": 0.53, "atoms'_Hirshfeld_moments_muB": [4.8], "moment_of_the_cell_muB": 5.1, "work_function_eV": 4.2}}, "free_atom's_unpaired_electrons": {"r²SCAN+rVV10": 5.0, "RPBE": 5.0, "PBEsol": 5.0}, "clean_slab_in_r²SCAN+rVV10": {"work_function_eV": 4.6}, "other_runs": "Those of the lone adatom, the clean slab and the other references are in this pair's record of two atoms, and each smaller cluster's in its own.", "notes_on_the_results": {"doubts": ["With 6 Mn a learned potential gave a lower structure that came too near its periodic image, such as an endless chain, so a larger cell may hold a lower and longer shape."]}, "run_times": ["search for a cluster's structures on the learned potential PET-MAD-S v1.6.0 (86 atoms): 715 s on 8 vCPUs (AMD EPYC).", "search for a cluster's structures on the learned potential PET-OMat-S v1.0.0 (86 atoms): 429 s on 8 vCPUs (AMD EPYC).", "r²SCAN+rVV10 points of a first look at a cluster (first steps chosen on PET-MAD-S v1.6.0, corrected to them), in the DFT code, 8 runs (86 atoms): 724 to 2,772 s each on 8 vCPUs (AMD EPYC, AMD EPYC 9755, Intel Xeon).", "r²SCAN+rVV10 points of a first look at a cluster (first steps chosen on PET-OMat-S v1.0.0, corrected to them), in the DFT code, 11 runs (86 atoms): 344 to 1,602 s each on 8 vCPUs (AMD EPYC, AMD EPYC 9755, Intel Xeon).", "r²SCAN+rVV10 points that relax a cluster (first steps chosen on PET-OMat-S v1.0.0, corrected to them), in the DFT code, 3 runs (86 atoms): 146 to 731 s each on 8 vCPUs (AMD EPYC, AMD EPYC 9755).", "r²SCAN+rVV10 points that relax a cluster (first steps chosen on PET-MAD-S v1.6.0, corrected to them), in the DFT code, 2 runs (86 atoms): 887 to 1,268 s each on 8 vCPUs (AMD EPYC, AMD EPYC 9755).", "r²SCAN+rVV10 points that relax a cluster, with the search for lower states (first steps chosen on PET-OMat-S v1.0.0, corrected to them), in the DFT code, 2 runs (86 atoms): 1,539 to 1,839 s each on 16 vCPUs (AMD EPYC, Intel Xeon).", "RPBE points that relax a cluster, with the search for lower states (first steps chosen on PET-OMat-S v1.0.0, corrected to them), in the DFT code, 2 runs (86 atoms): 1,885 to 3,159 s each on 16 vCPUs (Intel Xeon).", "PBEsol points that relax a cluster, with the search for lower states (first steps chosen on PET-OMat-S v1.0.0, corrected to them), in the DFT code, 2 runs (86 atoms): 1,227 to 1,686 s each on 16 vCPUs (AMD EPYC, Intel Xeon).", "r²SCAN+rVV10 single points of a cluster lifted off its slab, with the search for lower states, in the DFT code, 2 runs (6 atoms): 471 to 501 s each on 8 vCPUs (AMD EPYC 9755)."]}